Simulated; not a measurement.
{"formula": "LaYIr2Ge4", "space_group": "Immm", "property": "orbital make-up of the electronic states", "method": {"name": "r²SCAN, with Löwdin's projections of the states", "program": "our DFT code", "known_error": "In our tests on 61 crystals, our DFT code and VASP agreed within 0.05 eV on a centre and 1 point on a share nine times in ten, but another choice of orbitals often changes a share by 10 to 60% of itself, and typically moves a centre by 0.1 eV, or by 0.3 for an early metal's d and 0.7 for a metal's p."}, "notes": ["Our DFT code projects the states on free atoms' orbitals, made orthogonal by Löwdin's method, and our own script averages over energy, so counts and shares are approximate.", "A shell's centre is the mean energy of the middle 80% of its filled states, over all its element's atoms, and its marks are the means around their 10% and 90% points. Its count includes its share of the bonds, so a formally empty shell has one too.", "Energies are from the Fermi level, and states are counted down to −12 eV, or −17 for La 5d, Y 4d, Ge 4s and Ge 4p. A shell may have gaps between its marks, so its centre is a mean and needn't be a level. Weight in a distant band can pull a mark far out, and the centre too.", "Densities of states are of both spins, and are converged to about 5%, except beside narrow peaks and in dips. Those at the Fermi level are averaged over about 0.1 eV, so beside a steep edge they take in its tail.", "The rest of the states lies in shells that aren't named, such as most elements' outer s, or in no orbital, as between the atoms. Most metals' empty p shells aren't projected on, so their neighbours' counts and shares take in part of that weight.", "The d shells of La and Y are wide enough to take in part of the neighbours' states, so their weight in the filled states and at the Fermi level can be too high.", "The f shell of La is empty in the free atom, so its count is mixed in from other states, and its weight in the filled states and at the Fermi level depends much on the projection.", "These states are calculated without spin–orbit coupling, which would split Ir 5d."], "structure": {"cell": {"a": 4.364, "b": 8.896, "c": 16.213}, "sites": [["La", "4g", 0, 0.2406, 0], ["Y", "4i", 0, 0, 0.2071], ["Ir", "8l", 0, 0.2471, 0.3514], ["Ge", "4i", 0, 0, 0.4213], ["Ge", "4j", 0.5, 0, 0.0795], ["Ge", "8l", 0, 0.3464, 0.201]], "relaxed_in": "r²SCAN", "starting_structure": "a guess, made by putting other elements into another crystal's structure, and relaxing or resizing it with learned potentials"}, "values": {"filled_shells": {"La 5d": {"electrons_per_atom": 2.1, "centre_eV": -2.51, "lower_mark_eV": -7.9, "upper_mark_eV": -0.4}, "La 4f": {"electrons_per_atom": 0.2, "centre_eV": -1.88, "lower_mark_eV": -5.2, "upper_mark_eV": -0.3}, "Y 4d": {"electrons_per_atom": 2.2, "centre_eV": -2.99, "lower_mark_eV": -8.9, "upper_mark_eV": -0.5}, "Ir 5d": {"electrons_per_atom": 8.0, "centre_eV": -2.99, "lower_mark_eV": -5.1, "upper_mark_eV": -1.2}, "Ge 4s": {"electrons_per_atom": 1.4, "centre_eV": -8.84, "lower_mark_eV": -10.8, "upper_mark_eV": -3.9}, "Ge 4p": {"electrons_per_atom": 2.8, "centre_eV": -3.25, "lower_mark_eV": -6.9, "upper_mark_eV": -0.7}}, "states_at_the_fermi_level_per_eV_per_atom": 0.37, "mean_states_per_eV_per_atom_in_ranges_from_the_fermi_level": {"−1.5 to 0 eV": 0.58, "−0.3 to 0 eV": 0.43, "0 to 0.3 eV": 0.29, "0 to 1.5 eV": 0.3}, "shares_at_the_fermi_level_percent": {"Ge 4p": 32, "Ir 5d": 26, "La 5d": 18, "Y 4d": 12, "Ge 4s": 3, "La 4f": 2, "the rest": 6}, "states_at_the_fermi_level_per_eV_per_atom_of_its_element": {"La 5d": 0.53, "La 4f": 0.068, "Y 4d": 0.35, "Ir 5d": 0.38, "Ge 4s": 0.023, "Ge 4p": 0.24}}, "ground_state": {"method": "r²SCAN", "program": "our DFT code", "energy_above_hull_meV_per_atom": 0, "magnetic_order": "none"}, "notes_on_the_results": {"notes": ["Within 1.5 eV of the Fermi level the density of states, per eV and atom and averaged over about 0.1 eV, is highest (0.88) at −0.70 eV. Within 1.5 eV of the Fermi level it is lowest (0.23) at +1.25 eV."]}, "run_times": {"this_property": ["Our DFT code, r²SCAN single point with density of states (16 atoms, 9×9×9 k-mesh, 16×16×16 k-mesh for the density of states): 2.7 min on 16 vCPUs (AMD EPYC)."]}}